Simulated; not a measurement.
{"material": "Fd-3m SrPd₂(100) on Fm-3m MnS(100)", "family": "metals on semiconductors and insulators", "design": {"substrate": "MnS", "film": "SrPd2", "fit": 1}, "method": "One abrupt interface between two stoichiometric slabs in vacuum, at 0 K, with the film strained to the substrate. Indices are on the axes of each space group's standard setting. Each crystal was relaxed beforehand in r²SCAN+rVV10 in VASP. The learned potential PET-MAD ranked its faces and endings, and with D3 chose the arrangement, and but for magnetic metals and some other magnets set the film's thinning and inner displacements and each slab's far face, which DFT holds as they are. r²SCAN+rVV10 in our DFT code (PAW, 480 eV, dipole correction) relaxed up to 6 Å on each side of the interface, and the same atoms of each slab alone, for up to three pairs of endings. The values are those of the pair with the highest work of separation less the cost of its two cuts, which is the potential's less what the bare slabs gain in DFT. Band edges are those of the unstrained bulk crystals in HSE06, plus any spin–orbit shift from r²SCAN in VASP, lined up by the atoms' potentials in each slab's middle, and followed to the interface along any field there.", "check_against_measurements": {"summary": "The barriers were compared with published measurements on 249 pairs, whatever face was measured and with a pair's two barriers related by its measured gap, and were 0.45 eV off for electrons and 0.53 for holes (root mean square), with the largest misses on wide gaps. Their differences between two substrates under one metal beat predicting none, though for electrons only narrowly without the gaps of over 5 eV, but those between two metals on one substrate didn't: they were 0.44 eV off against 0.38, though 70% of those measured at 0.2 eV or more had the right sign. The works were compared with those of 62 pairs, mostly from liquid drops on ceramics or glass and then raised by 28% (the median by which the solid metals' calculated surface energies exceed their liquids' measured surface tensions), and were 0.76 J/m² too high on average, most of all on nitrides, SiC and diamond, and their differences were worse than predicting none (1.04 against 0.54 J/m²). The dipole is unchecked. Where two metals' barriers were calculated to differ by 0.65 eV or more, the measured difference was typically a third of that, so a ranking of metals is the calculation's, and may not hold in real contacts. The 25 electron barriers that were calculated at 0.6 eV or less, with 1.5 eV or more for holes, were 0.5 eV too low on average. About a fifth of the library was added after this comparison: most of its magnets, ordered alloys and semimetals, every crystal of over 24 atoms, and those with Pr, Nd or a noble gas. Eleven electron barriers with those metals, seven of them Cr's, were then 0.77 eV off, or 0.43 without Cr on BN, which was 2.2 eV too low. Three more were stopped unfinished.", "properties": {"electron barrier": {"bar": "missed, with an error in a change of substrate of 0.63 eV, against a bar of 0.40 and 1.31 for predicting no change", "least_change_taken_as_resolved": "0.65 eV"}, "hole barrier": {"bar": "missed, with an error in a change of substrate of 0.80 eV, against a bar of 0.40 and 1.71 for predicting no change", "least_change_taken_as_resolved": "0.8 eV"}}, "failed": {"a barrier's change between two metals on one substrate": "an error of 0.44 eV, against a bar of 0.40 and 0.38 for predicting no change", "work of separation": "an error in a change of 1.04 J/m², against a bar of 0.45 and 0.54 for predicting no change"}}, "known_limit": "Against measurements of liquid metals on crystals with a gap, this method's works of separation did worse than predicting no change. They are those of ideal, clean faces, and can be many times the measured ones, above all on diamond, SiC and nitrides. Our DFT code often warns that a k-mesh, which is shifted off Γ, lacks the crystal's symmetry. For 107 bulk crystals with that warning, the HSE06 gaps were within 0.1 eV of VASP's. Its effect on the slabs is untested.", "warnings": ["HSE06 can miss a magnet's gap by over 1 eV. It makes those of iron(III)'s and chromium(III)'s oxides too wide, and those of manganese(II)'s compounds too narrow.", "Nothing tests how far the two crystals would react in time, or whether this interface could be grown. Other faces, endings or oxygen contents can give very different values."], "substrate": {"formula": "MnS", "space_group": "Fm-3m", "lattice_lengths_A": [5.145, 5.145, 5.145], "face": "(100)", "cells_in_the_ending": 1, "outer_planes_before_relaxing": "Mn₂S₂, Mn₂S₂ at 2.6 Å", "on_the_relaxed_bare_face": "each element's outermost atom lies at a depth of 0.0 Å for S and 0.2 Å for Mn", "space_group_note": "The group is that without the spins. The cell was relaxed in a magnetic order of lower symmetry.", "hse06_gap_eV": 2.82, "r2scan_rvv10_gap_without_spin_orbit_coupling_eV": 1.64, "spin_orbit_coupling_included": false, "bare_ionisation_energy_eV": 5.33, "bare_electron_affinity_eV": 2.51}, "film": {"formula": "SrPd2", "space_group": "Fd-3m", "lattice_lengths_A": [7.834, 7.834, 7.834], "face": "(100)", "cells_in_the_ending": 1, "outer_planes_before_relaxing": "Pd₂, Sr at 1.0 Å, Pd₂ at 2.0 Å, Sr at 2.9 Å", "on_the_relaxed_bare_face": "each element's outermost atom lies at a depth of 0.0 Å for Pd and 0.4 Å for Sr", "note": "The lattice lengths are the unstrained crystal's, and the bare levels the strained film's.", "bare_work_function_eV": 3.83}, "fit": "4 cells of SrPd₂(100) on 5 of MnS(100), with [001] along [01-3], in 132.4 Å² and 212 atoms; the film is strained by +4.1% and +3.6% in the plane and −4.6% along its normal", "values": {"electron_barrier_eV": 1.22, "hole_barrier_eV": 1.59, "work_of_separation_J_per_m2": 1.36, "shortest_distance_across_A": 2.46, "interface_dipole_eV": 0.1}, "standard_errors": {}, "definitions": {"electron_barrier_eV": "The substrate's conduction edge less the Fermi level.", "hole_barrier_eV": "The Fermi level less the substrate's valence edge.", "work_of_separation_J_per_m2": "The energy to part the interface into two relaxed slabs, with the film still strained.", "shortest_distance_across_A": "The shortest distance between an atom of the substrate and one of the film.", "interface_dipole_eV": "How far joining raises the film's levels against the substrate's, from where a common vacuum level puts them."}, "search": ["the learned potential PET-MAD, with D3's dispersion, relaxed 32 placings of 3 pairs of endings, and has a work of separation of 1.30 J/m² for this one", "MnS ends, before relaxing and in one cell of its face, in Mn₂S₂, Mn₂S₂ at 2.6 Å", "SrPd₂ ends, before relaxing and in one cell of its face, in Pd₂, Sr at 1.0 Å, Pd₂ at 2.0 Å, Sr at 2.9 Å", "the potential has no spin, and was given Mg in place of Mn"], "other_endings": ["in the same DFT with SrPd₂ ending in Pd, Sr at 1.0 Å, Pd₂ at 2.0 Å, Sr at 2.9 Å (the cut goes through a plane of Pd₂, and leaves it partly filled, with Pd), which ranks 0.28 J/m² behind: electron barrier 1.05 eV, hole barrier 1.76 eV, dipole −0.34 eV and work of separation 1.16 J/m², with a bare work function of 3.22 eV for SrPd₂ and Pd–S nearest across (its joined cell's furthest atom, of Mn, moved 0.29 Å)", "in the same DFT with SrPd₂ ending in Sr, Pd₂ at 1.0 Å, Sr at 2.0 Å, Pd₂ at 2.9 Å, which ranks 0.47 J/m² behind: electron barrier 1.22 eV, hole barrier 1.60 eV, dipole −1.17 eV and work of separation 0.89 J/m², with a bare work function of 2.56 eV for SrPd₂ and Pd–Mn nearest across (its joined cell's furthest atom, of Mn, moved 1.35 Å; less sure, for a rearranged joined cell)"], "bonding": "shortest distance across 2.46 Å (Pd–S, the film's atom first); contacts within 1.17 times their covalent radii and 0.7 Å of both atoms' shortest: Pd–S 7.6 per nm² at 2.46–2.85 Å, Pd–Mn 9.1 per nm² at 2.59–2.80 Å, Sr–S 3.0 per nm² at 3.00–3.05 Å, Sr–Mn 3.0 per nm² at 3.43 Å", "magnetism": ["bulk MnS is antiferromagnetic, with 4.3 µB on Mn, which came lowest from 3 collinear starts in VASP's r²SCAN before it was relaxed, by 76 meV for each magnetic atom; longer and non-collinear orders weren't tried, and the real crystal's may differ", "in our DFT code's spheres, which differ from VASP's, its magnetic atoms nearest the interface have 4.1 to 4.3 µB on Mn, against 4.3 µB on Mn at the bare face; inside the slab they have 4.2 to 4.3 µB on Mn", "MnS's cells are counted as magnetic ones, and its slab's moments needn't cancel", "with spins started as in the bulk, the joined cell has 0.0 µB, and its parts 0.0"], "moments_of_the_structures_atoms_bohr_magnetons": [4.29, 0.03, -4.29, -0.03, 4.3, -0.01, -4.3, 0.01, 4.29, 0.0, -4.29, -0.0, 4.28, -0.0, -4.29, 0.0, 4.27, -0.0, -4.29, -0.0, 4.28, -0.01, -4.27, -0.01, 4.26, -0.02, -4.16, 0.02, 4.29, 0.03, -4.29, -0.03, 4.3, -0.01, -4.3, 0.01, 4.29, 0.0, -4.29, -0.0, 4.29, 0.0, -4.28, -0.0, 4.29, -0.0, -4.29, 0.0, 4.29, -0.0, -4.26, 0.01, 4.1, -0.01, -4.22, 0.02, 4.29, 0.03, -4.29, -0.03, 4.3, -0.01, -4.3, 0.01, 4.29, 0.0, -4.29, -0.0, 4.29, -0.0, -4.28, 0.0, 4.29, -0.0, -4.25, 0.0, 4.24, 0.01, -4.28, 0.01, 4.16, -0.02, -4.18, 0.02, 4.29, 0.03, -4.29, -0.03, 4.3, -0.01, -4.3, 0.01, 4.29, 0.0, -4.29, -0.0, 4.28, -0.0, -4.29, -0.0, 4.25, -0.0, -4.29, 0.0, 4.26, -0.01, -4.24, -0.01, 4.18, -0.02, -4.1, 0.01, 4.29, 0.03, -4.29, -0.03, 4.3, -0.01, -4.3, 0.01, 4.29, 0.0, -4.29, -0.0, 4.28, 0.0, -4.28, 0.0, 4.29, 0.0, -4.27, 0.0, 4.27, 0.01, -4.29, 0.0, 4.22, -0.02, -4.26, 0.02, -0.0, -0.0, -0.0, -0.0, 0.0, 0.0, 0.0, 0.0, 0.0, -0.0, -0.0, 0.0, 0.0, 0.01, -0.01, -0.0, 0.01, -0.05, 0.0, 0.0, 0.0, 0.0, -0.0, -0.0, -0.0, -0.0, -0.0, 0.0, 0.0, -0.0, -0.0, -0.01, 0.01, 0.0, -0.01, 0.05, 0.0, 0.0, 0.0, 0.0, 0.0, -0.0, -0.0, 0.0, -0.0, -0.0, 0.0, 0.0, -0.0, 0.0, 0.01, -0.0, -0.08, -0.06, -0.0, -0.0, -0.0, -0.0, -0.0, 0.0, 0.0, -0.0, 0.0, 0.0, -0.0, -0.0, 0.0, -0.0, -0.01, 0.0, 0.08, 0.06], "structure": {"cell_A": [[3.646, 7.261, 0.0], [-14.584, 7.261, 0.0], [0.0, 0.0, 43.2]], "symbols": "Mn S Mn S Mn S Mn S Mn S Mn S Mn S Mn S Mn S Mn S Mn S Mn S Mn S Mn S Mn S Mn S Mn S Mn S Mn S Mn S Mn S Mn S Mn S Mn S Mn S Mn S Mn S Mn S Mn S Mn S Mn S Mn S Mn S Mn S Mn S Mn S Mn S Mn S Mn S Mn S Mn S Mn S Mn S Mn S Mn S Mn S Mn S Mn S Mn S Mn S Mn S Mn S Mn S Mn S Mn S Mn S Mn S Mn S Mn S Mn S Mn S Mn S Mn S Mn S Mn S Mn S Mn S Mn S Mn S Mn S Sr Pd Pd Sr Pd Pd Sr Pd Pd Sr Pd Pd Sr Pd Pd Sr Pd Pd Sr Pd Pd Sr Pd Pd Sr Pd Pd Sr Pd Pd Sr Pd Pd Sr Pd Pd Sr Pd Pd Sr Pd Pd Sr Pd Pd Sr Pd Pd Sr Pd Pd Sr Pd Pd Sr Pd Pd Sr Pd Pd Sr Pd Pd Sr Pd Pd Sr Pd Pd Sr Pd Pd", "substrate_atoms": 140, "positions_from_the_learned_potential_A": [[-10.94, 10.83, 7.78], [-9.12, 12.64, 7.59], [-10.94, 14.46, 7.77], [-9.12, 9.01, 7.59], [-9.12, 12.64, 10.21], [-10.94, 14.46, 10.29], [-9.12, 9.02, 10.21], [-10.94, 10.83, 10.29], [-10.94, 14.46, 12.87], [-9.12, 9.01, 12.87], [-10.94, 10.83, 12.87], [-9.12, 12.64, 12.87], [-9.12, 9.03, 15.44], [-10.94, 10.84, 15.44], [-9.12, 12.66, 15.44], [-10.94, 14.48, 15.44], [-10.94, 10.86, 18.01], [-9.12, 12.68, 18.01], [-10.94, 14.49, 18.01], [-9.12, 9.05, 18.01], [-9.11, 12.68, 20.62], [3.63, 7.24, 20.62], [-9.12, 9.05, 20.54], [-10.92, 10.84, 20.6], [-11.04, 7.21, 23.26], [-9.08, 8.99, 23.52], [-10.95, 10.79, 23.06], [-9.14, 12.64, 23.26], [-7.29, 10.83, 7.78], [-9.12, 5.38, 7.59], [-10.94, 7.2, 7.77], [-5.47, 9.01, 7.59], [-9.12, 5.38, 10.21], [-10.94, 7.2, 10.29], [-5.47, 9.02, 10.21], [-7.29, 10.83, 10.29], [-10.94, 7.2, 12.87], [-5.47, 9.01, 12.87], [-7.29, 10.83, 12.87], [-9.12, 5.38, 12.87], [-5.47, 9.03, 15.44], [-7.29, 10.84, 15.44], [-9.12, 5.4, 15.44], [-10.94, 7.21, 15.44], [-7.29, 10.86, 18.01], [-9.12, 5.41, 18.01], [-10.94, 7.23, 18.01], [-5.47, 9.05, 18.01], [-9.13, 5.42, 20.6], [-10.91, 7.23, 20.69], [-5.45, 9.06, 20.62], [-7.29, 10.85, 20.68], [-7.21, 7.28, 23.0], [-5.4, 8.99, 23.33], [-7.24, 10.92, 23.21], [-9.1, 5.51, 23.41], [-3.65, 10.83, 7.78], [-5.47, 5.38, 7.59], [-7.29, 7.2, 7.77], [-1.82, 9.01, 7.59], [-5.47, 5.38, 10.21], [-7.29, 7.2, 10.29], [-1.82, 9.02, 10.21], [-3.65, 10.83, 10.29], [-7.29, 7.2, 12.87], [-1.82, 9.01, 12.87], [-3.65, 10.83, 12.87], [-5.47, 5.38, 12.87], [-1.82, 9.03, 15.44], [-3.65, 10.84, 15.44], [-5.47, 5.4, 15.44], [-7.29, 7.21, 15.44], [-3.65, 10.86, 18.01], [-5.47, 5.41, 18.01], [-7.29, 7.23, 18.01], [-1.82, 9.05, 18.01], [-5.47, 5.39, 20.57], [-7.31, 7.25, 20.58], [-1.82, 9.05, 20.62], [-3.67, 10.87, 20.62], [-3.66, 7.16, 23.06], [-1.85, 9.01, 23.26], [-3.66, 10.86, 23.15], [-5.52, 5.45, 23.16], [-0.0, 3.57, 7.78], [1.82, 5.38, 7.59], [-0.0, 7.2, 7.77], [-12.76, 9.01, 7.59], [1.82, 5.38, 10.21], [-0.0, 7.2, 10.29], [-12.76, 9.02, 10.21], [-0.0, 3.57, 10.29], [0.0, 7.2, 12.87], [-12.76, 9.01, 12.87], [0.0, 3.57, 12.87], [1.82, 5.38, 12.87], [-12.76, 9.03, 15.44], [0.0, 3.58, 15.44], [1.82, 5.4, 15.44], [0.0, 7.21, 15.44], [0.0, 3.6, 18.01], [1.82, 5.41, 18.01], [-0.0, 7.23, 18.01], [-12.76, 9.05, 18.01], [1.85, 5.42, 20.62], [0.0, 7.22, 20.68], [-12.76, 9.02, 20.57], [-0.02, 3.62, 20.58], [-10.95, 14.5, 23.15], [-12.82, 9.08, 23.16], [0.08, 3.66, 23.0], [1.89, 5.36, 23.34], [-3.65, 3.57, 7.78], [-1.82, 5.38, 7.59], [-3.65, 7.2, 7.77], [-1.82, 1.75, 7.59], [-1.82, 5.38, 10.21], [-3.65, 7.2, 10.29], [-1.82, 1.75, 10.21], [-3.65, 3.57, 10.29], [-3.65, 7.2, 12.87], [-1.82, 1.75, 12.87], [-3.65, 3.57, 12.87], [-1.82, 5.38, 12.87], [-1.82, 1.77, 15.44], [-3.65, 3.58, 15.44], [-1.82, 5.4, 15.44], [-3.65, 7.21, 15.44], [-3.65, 3.6, 18.01], [-1.82, 5.41, 18.01], [-3.65, 7.23, 18.01], [-1.82, 1.78, 18.01], [-1.82, 5.42, 20.54], [-3.63, 7.21, 20.6], [-1.83, 1.79, 20.6], [-3.62, 3.6, 20.69], [0.05, 7.29, 23.21], [-1.8, 1.88, 23.41], [-3.75, 3.58, 23.26], [-1.79, 5.36, 23.52], [-9.38, 9.59, 35.61], [-5.29, 6.48, 34.6], [-6.17, 9.09, 34.59], [-8.47, 6.87, 33.61], [-3.43, 5.52, 32.81], [-6.21, 4.6, 32.82], [-5.74, 7.78, 31.81], [-8.92, 8.23, 30.91], [-8.01, 5.51, 30.91], [-6.66, 10.49, 29.94], [-7.12, 7.33, 29.01], [-4.34, 8.24, 29.05], [-7.59, 4.14, 28.1], [-5.23, 6.46, 27.23], [-6.12, 9.16, 27.24], [-8.59, 6.81, 26.11], [-3.47, 5.5, 25.36], [-6.12, 4.65, 25.41], [-2.08, 5.96, 35.61], [-12.59, 10.11, 34.6], [1.12, 5.46, 34.59], [-1.18, 3.24, 33.61], [-10.73, 9.15, 32.81], [-13.5, 8.23, 32.82], [1.56, 4.15, 31.81], [-1.63, 4.6, 30.91], [-0.72, 1.88, 30.91], [0.64, 6.86, 29.94], [0.18, 3.7, 29.01], [-11.63, 11.87, 29.05], [-0.29, 0.51, 28.1], [-12.52, 10.08, 27.23], [1.17, 5.53, 27.24], [-1.31, 3.18, 26.11], [-10.75, 9.13, 25.36], [-13.4, 8.27, 25.41], [-0.26, 0.52, 35.61], [-7.12, 11.92, 34.6], [-11.64, 7.27, 34.59], [-10.3, 12.31, 33.61], [-5.26, 10.96, 32.81], [-8.03, 10.04, 32.82], [-11.2, 5.96, 31.81], [-10.74, 13.68, 30.91], [-9.83, 10.96, 30.91], [-12.14, 8.69, 29.95], [-8.95, 12.76, 29.05], [-9.82, 6.43, 29.03], [-9.42, 9.61, 28.14], [-7.13, 11.85, 27.24], [-11.69, 7.32, 27.26], [-10.26, 12.4, 26.02], [-5.38, 10.95, 25.32], [-8.06, 9.96, 25.53], [-7.55, 4.15, 35.61], [0.18, 8.29, 34.6], [-4.35, 3.64, 34.59], [-3.0, 8.68, 33.61], [2.04, 7.33, 32.81], [-0.74, 6.41, 32.82], [-3.91, 2.33, 31.81], [-3.45, 10.05, 30.91], [-2.54, 7.33, 30.91], [-4.85, 5.06, 29.95], [-1.65, 9.13, 29.05], [-2.53, 2.8, 29.03], [-2.14, 5.98, 28.14], [0.16, 8.22, 27.24], [-4.4, 3.69, 27.26], [-2.94, 8.78, 26.02], [1.91, 7.32, 25.32], [-0.77, 6.33, 25.53]], "relaxed_positions_A": [[-10.94, 10.83, 7.78], [-9.12, 12.64, 7.59], [-10.94, 14.46, 7.77], [-9.12, 9.01, 7.59], [-9.12, 12.64, 10.21], [-10.94, 14.46, 10.29], [-9.12, 9.02, 10.21], [-10.94, 10.83, 10.29], [-10.94, 14.46, 12.87], [-9.12, 9.01, 12.87], [-10.94, 10.83, 12.87], [-9.12, 12.64, 12.87], [-9.12, 9.03, 15.44], [-10.94, 10.84, 15.44], [-9.12, 12.66, 15.44], [-10.94, 14.48, 15.44], [-10.94, 10.86, 18.01], [-9.12, 12.68, 18.01], [-10.94, 14.49, 18.01], [-9.12, 9.05, 18.01], [-9.12, 12.67, 20.65], [3.61, 7.22, 20.59], [-9.12, 9.03, 20.6], [-10.92, 10.82, 20.56], [-11.09, 7.27, 23.28], [-9.08, 9.0, 23.46], [-10.96, 10.77, 23.04], [-9.14, 12.65, 23.19], [-7.29, 10.83, 7.78], [-9.12, 5.38, 7.59], [-10.94, 7.2, 7.77], [-5.47, 9.01, 7.59], [-9.12, 5.38, 10.21], [-10.94, 7.2, 10.29], [-5.47, 9.02, 10.21], [-7.29, 10.83, 10.29], [-10.94, 7.2, 12.87], [-5.47, 9.01, 12.87], [-7.29, 10.83, 12.87], [-9.12, 5.38, 12.87], [-5.47, 9.03, 15.44], [-7.29, 10.84, 15.44], [-9.12, 5.4, 15.44], [-10.94, 7.21, 15.44], [-7.29, 10.86, 18.01], [-9.12, 5.41, 18.01], [-10.94, 7.23, 18.01], [-5.47, 9.05, 18.01], [-9.14, 5.39, 20.68], [-10.92, 7.22, 20.65], [-5.45, 9.03, 20.7], [-7.29, 10.83, 20.66], [-7.22, 7.35, 22.93], [-5.38, 8.97, 23.24], [-7.23, 10.98, 23.21], [-9.11, 5.53, 23.32], [-3.65, 10.83, 7.78], [-5.47, 5.38, 7.59], [-7.29, 7.2, 7.77], [-1.82, 9.01, 7.59], [-5.47, 5.38, 10.21], [-7.29, 7.2, 10.29], [-1.82, 9.02, 10.21], [-3.65, 10.83, 10.29], [-7.29, 7.2, 12.87], [-1.82, 9.01, 12.87], [-3.65, 10.83, 12.87], [-5.47, 5.38, 12.87], [-1.82, 9.03, 15.44], [-3.65, 10.84, 15.44], [-5.47, 5.4, 15.44], [-7.29, 7.21, 15.44], [-3.65, 10.86, 18.01], [-5.47, 5.41, 18.01], [-7.29, 7.23, 18.01], [-1.82, 9.05, 18.01], [-5.48, 5.36, 20.57], [-7.32, 7.25, 20.53], [-1.82, 9.04, 20.65], [-3.68, 10.85, 20.59], [-3.67, 7.14, 23.04], [-1.85, 9.02, 23.19], [-3.67, 10.91, 23.15], [-5.56, 5.48, 23.07], [-0.0, 3.57, 7.78], [1.82, 5.38, 7.59], [-0.0, 7.2, 7.77], [-12.76, 9.01, 7.59], [1.82, 5.38, 10.21], [-0.0, 7.2, 10.29], [-12.76, 9.02, 10.21], [-0.0, 3.57, 10.29], [0.0, 7.2, 12.87], [-12.76, 9.01, 12.87], [0.0, 3.57, 12.87], [1.82, 5.38, 12.87], [-12.76, 9.03, 15.44], [0.0, 3.58, 15.44], [1.82, 5.4, 15.44], [0.0, 7.21, 15.44], [0.0, 3.6, 18.01], [1.82, 5.41, 18.01], [0.0, 7.23, 18.01], [-12.76, 9.05, 18.01], [1.85, 5.4, 20.7], [-0.0, 7.2, 20.66], [-12.77, 8.99, 20.57], [-0.03, 3.62, 20.53], [-10.96, 14.54, 23.15], [-12.85, 9.12, 23.07], [0.07, 3.72, 22.93], [1.91, 5.34, 23.24], [-3.65, 3.57, 7.78], [-1.82, 5.38, 7.59], [-3.65, 7.2, 7.77], [-1.82, 1.75, 7.59], [-1.82, 5.38, 10.21], [-3.65, 7.2, 10.29], [-1.82, 1.75, 10.21], [-3.65, 3.57, 10.29], [-3.65, 7.2, 12.87], [-1.82, 1.75, 12.87], [-3.65, 3.57, 12.87], [-1.82, 5.38, 12.87], [-1.82, 1.77, 15.44], [-3.65, 3.58, 15.44], [-1.82, 5.4, 15.44], [-3.65, 7.21, 15.44], [-3.65, 3.6, 18.01], [-1.82, 5.41, 18.01], [-3.65, 7.23, 18.01], [-1.82, 1.78, 18.01], [-1.83, 5.4, 20.6], [-3.63, 7.19, 20.56], [-1.85, 1.76, 20.68], [-3.63, 3.59, 20.65], [0.06, 7.35, 23.21], [-1.82, 1.9, 23.31], [-3.79, 3.64, 23.28], [-1.79, 5.38, 23.46], [-9.37, 9.6, 35.6], [-5.29, 6.49, 34.58], [-6.16, 9.1, 34.58], [-8.47, 6.88, 33.6], [-3.43, 5.53, 32.8], [-6.2, 4.61, 32.8], [-5.73, 7.79, 31.8], [-8.92, 8.24, 30.9], [-8.01, 5.52, 30.9], [-6.65, 10.5, 29.93], [-7.12, 7.33, 28.98], [-4.33, 8.25, 29.03], [-7.57, 4.14, 28.09], [-5.22, 6.45, 27.19], [-6.1, 9.15, 27.19], [-8.58, 6.8, 26.03], [-3.46, 5.49, 25.3], [-6.12, 4.65, 25.33], [-2.08, 5.97, 35.6], [-12.58, 10.12, 34.58], [1.13, 5.47, 34.58], [-1.18, 3.25, 33.6], [-10.72, 9.16, 32.8], [-13.5, 8.24, 32.8], [1.56, 4.16, 31.8], [-1.63, 4.61, 30.9], [-0.72, 1.89, 30.9], [0.64, 6.87, 29.93], [0.17, 3.7, 28.98], [-11.63, 11.88, 29.03], [-0.28, 0.51, 28.09], [-12.51, 10.08, 27.19], [1.19, 5.52, 27.19], [-1.29, 3.17, 26.03], [-10.75, 9.12, 25.3], [-13.41, 8.28, 25.33], [-0.26, 0.53, 35.6], [-7.11, 11.93, 34.58], [-11.63, 7.28, 34.58], [-10.29, 12.32, 33.6], [-5.25, 10.97, 32.8], [-8.03, 10.05, 32.8], [-11.2, 5.97, 31.8], [-10.74, 13.69, 30.9], [-9.83, 10.97, 30.9], [-12.13, 8.69, 29.94], [-8.95, 12.76, 29.03], [-9.81, 6.44, 29.02], [-9.41, 9.61, 28.11], [-7.12, 11.86, 27.22], [-11.67, 7.3, 27.2], [-10.23, 12.39, 25.97], [-5.38, 10.97, 25.27], [-8.03, 9.97, 25.46], [-7.55, 4.16, 35.6], [0.18, 8.3, 34.58], [-4.34, 3.65, 34.58], [-3.0, 8.69, 33.6], [2.04, 7.34, 32.8], [-0.73, 6.42, 32.8], [-3.91, 2.34, 31.8], [-3.45, 10.06, 30.9], [-2.54, 7.34, 30.9], [-4.84, 5.06, 29.94], [-1.66, 9.13, 29.03], [-2.52, 2.81, 29.02], [-2.12, 5.98, 28.11], [0.17, 8.23, 27.22], [-4.38, 3.68, 27.2], [-2.93, 8.76, 25.97], [1.91, 7.34, 25.27], [-0.74, 6.33, 25.46]], "largest_force_eV_per_A": 0.065}, "run_times": ["structure search with the learned potential PET-MAD and D3 (212 atoms): 333 s on 16 vCPUs (AMD EPYC).", "r²SCAN+rVV10 potentials and edges of a bulk crystal in our DFT code (4 atoms): 8 s on 16 vCPUs (AMD EPYC).", "HSE06 band edges of a bulk crystal in our DFT code (4 atoms): 10 s on 16 vCPUs (Intel Xeon).", "r²SCAN+rVV10 relaxation of a slab in our DFT code, 3 runs (212 atoms): 889 to 1,566 s each on 60 vCPUs (AMD EPYC, Intel Xeon).", "r²SCAN+rVV10 single point of a slab in our DFT code, 4 runs (140 to 212 atoms): 352 to 1,183 s each on 60 vCPUs (AMD EPYC, Intel Xeon).", "r²SCAN+rVV10 relaxation of a slab in our DFT code, 4 runs (72 to 140 atoms): 51 to 499 s each on 16 vCPUs (AMD EPYC).", "r²SCAN+rVV10 single point of a slab in our DFT code, 3 runs (72 atoms): 31 to 166 s each on 16 vCPUs (AMD EPYC, Intel Xeon)."]}